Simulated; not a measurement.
{"formula": "MoPd6Pt2", "space_group": "C2/m", "property": "Bader charges", "method": {"name": "r²SCAN, with Bader's analysis of the density", "program": "our DFT code", "known_error": "In our tests on over 100 crystals, our DFT code's and VASP's mean charges of an element differed by 0.01 e in the median, and by about 0.3 e at most, in perchlorates, where our DFT code's match a calculation with all the electrons."}, "notes": ["Sites are numbered by element in the order of the structure's list, and are given only where an element's atoms differ by 0.05 e or more.", "A Bader charge is not an oxidation state: in a salt it's usually smaller, and in an alloy it also counts how the atoms share the space.", "Our own script averages the atoms' charges, and gives any maximum of the density on a bond between two like atoms of a non-metal or metalloid to those atoms.", "Electrons between the atoms, as in an electride, count as an atom's unless the density has a maximum there.", "The values leave out spin–orbit coupling."], "values": {"mean_charges_e": {"Mo": 1.24, "Pd": -0.07, "Pt": -0.4}, "charges_of_unlike_sites_e": {"Pd1": -0.05, "Pd2": -0.06, "Pd3": -0.12}, "mean_basin_volumes_Å3": {"Mo": 12.6, "Pd": 14.7, "Pt": 16.8}}, "structure": {"cell": {"a": 11.74, "b": 3.889, "c": 6.204, "beta": 108.23}, "sites": [["Mo", "2a", 0, 0, 0], ["Pd", "4i", 0.1111, 0, 0.6724], ["Pd", "4i", 0.2205, 0, 0.3297], ["Pd", "4i", 0.3369, 0, 0.9968], ["Pt", "4i", 0.4473, 0, 0.676]], "relaxed_in": "r²SCAN", "starting_structure": "a guess, made by putting other elements into another crystal's structure, and relaxing or resizing it with learned potentials"}, "ground_state": {"method": "r²SCAN", "program": "our DFT code", "energy_above_hull_meV_per_atom": 0, "magnetic_order": "none"}, "run_times": {"this_property": ["Our DFT code, r²SCAN single point with Bader charges (9 atoms, 720 k-points): 17 s on 16 vCPUs (AMD EPYC)."]}}